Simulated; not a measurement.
{"series": "Adsorption of InMe3 on AlN(10-10)", "what_changes": "how the surface is ended", "about": "These values are gathered from the members' own records, and the series may have further members that aren't given here. A pair of members is compared in the methods that have both. The methods disagree on it if two put it in opposite orders, each by more than any stated margin, and it's otherwise too close to tell if one is within that margin. Signs are counted likewise. A percentage is null where the mean size is within the margin. Agreement between methods doesn't show that they're right.", "quantities": [{"quantity": "adsorption energy, in eV", "methods_and_checks": ["Plane-wave PAW DFT, with one adsorbate in a periodic slab's cell. A learned potential proposed the poses, r²SCAN+rVV10 relaxed the best, and the other functionals took its lowest structure, which they relaxed again on metals and left as it was elsewhere, so another form may be lower in them. Each value is for the lowest structure found in which the adsorbate stays whole, counted from the clean slab and the free adsorbate, and is negative for binding. A member that reacted in every start, or in effect in its lowest structure, is missing. Reactions weren't searched for and no barrier was calculated, so a member with no remark on a lower product may be only metastable too. Members can also differ in their cell, as each one's coverage shows, and unlike surfaces in their slab's thickness and in how fully they're ended."], "members": [{"member": "bare AlN(10-10)", "note": "1.1 per nm²; In bonded to the surface's Al at 2.65 Å, with 1 In–C bond much stretched; the search also met a lower product of a reaction, at -3.02 eV in r²SCAN+rVV10; its class is unchecked against measurements; its own record has a doubt", "r²SCAN+rVV10": -2.6, "rev-vdW-DF2": -2.19, "RPBE-D3": -2.07, "HSE06-D3": -2.71, "ωB97M-V": -2.53}, {"member": "AlN(10-10), with one F on each top Al and one H on each top N", "note": "1.1 per nm²; In partly bonded to the surface's F at 2.49 Å; its class is unchecked against measurements", "r²SCAN+rVV10": -0.8, "rev-vdW-DF2": -0.6, "RPBE-D3": -0.61, "HSE06-D3": -0.84, "ωB97M-V": -0.81}, {"member": "AlN(10-10), with one NH₂ on each top Al and one H on each top N", "note": "1.1 per nm²; In bonded to the surface's N at 2.38 Å; its class is unchecked against measurements", "r²SCAN+rVV10": -1.07, "rev-vdW-DF2": -0.83, "RPBE-D3": -0.9, "HSE06-D3": -1.12, "ωB97M-V": -1.07}, {"member": "AlN(10-10), with one OH on each top Al and one H on each top N", "note": "1.1 per nm²; In bonded to the surface's O at 2.33 Å; counted from a metastable form of the clean slab; its class is unchecked against measurements", "r²SCAN+rVV10": -1.0, "rev-vdW-DF2": -0.78, "RPBE-D3": -0.72, "HSE06-D3": -1.04, "ωB97M-V": -0.98}], "agreement": {"margin": 0.05, "all methods": {"on_each_member's_sign": {"agree": 4, "disagree": 0}, "on_each_pair's_order": {"agree": 5, "disagree": 0, "too_close_to_tell": 1}}, "rev-vdW-DF2 against r²SCAN+rVV10": {"on_each_member's_sign": {"agree": 4, "disagree": 0}, "on_each_pair's_order": {"agree": 5, "disagree": 0, "too_close_to_tell": 1}, "mean_difference": 0.268, "mean_absolute_difference_as_percent_of_the_mean_size": 19.6, "mean_absolute_difference_in_changes_between_members_as_percent_of_their_mean_size": 11.9}, "RPBE-D3 against r²SCAN+rVV10": {"on_each_member's_sign": {"agree": 4, "disagree": 0}, "on_each_pair's_order": {"agree": 6, "disagree": 0}, "mean_difference": 0.293, "mean_absolute_difference_as_percent_of_the_mean_size": 21.4, "mean_absolute_difference_in_changes_between_members_as_percent_of_their_mean_size": 21.4}, "HSE06-D3 against r²SCAN+rVV10": {"on_each_member's_sign": {"agree": 4, "disagree": 0}, "on_each_pair's_order": {"agree": 6, "disagree": 0}, "mean_difference": -0.06, "mean_absolute_difference_as_percent_of_the_mean_size": 4.4, "mean_absolute_difference_in_changes_between_members_as_percent_of_their_mean_size": 4.0}, "ωB97M-V against r²SCAN+rVV10": {"on_each_member's_sign": {"agree": 4, "disagree": 0}, "on_each_pair's_order": {"agree": 6, "disagree": 0}, "mean_difference": 0.02, "mean_absolute_difference_as_percent_of_the_mean_size": 1.8, "mean_absolute_difference_in_changes_between_members_as_percent_of_their_mean_size": 4.8}}}]}